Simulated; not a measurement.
{"property": "segregation of a dopant, solute or vacancy to a planar fault", "host": "GaN", "host_structure": "wurtzite", "fault": "I2 stacking fault on (0 0 0 1)", "guest": "Sn on a site of Ga, at a charge of +1", "series": ["Guests on sites of Ga at the I2 stacking fault on (0 0 0 1) in wurtzite GaN"], "definition": "A segregation energy is that of the cell with the guest at a site, less that with it at the reference, 12.6 Å from the fault's middle. A negative one means that the fault binds the guest. The cell has a uniform background of opposite charge, and no free carriers. The record is for this charge alone, which needn't be the stable one. The fault is polar: in r²SCAN an electron's potential energy steps by −0.191 eV across it, as the height rises towards the cation face. So a positive guest lies 0.191 eV higher anywhere above the fault, until free carriers screen the step. Its energies are shifted to count from the crystal on the other side, with the repeated cell's own field taken out. Every method takes r²SCAN's step, so they agree more than they otherwise would.", "method": "r²SCAN, with plane waves and PAW, in a fixed periodic cell of 240 sites, in which the faults lie 26 Å apart and the guest 11.0 Å from its images. The learned potential PET-MAD, which knows no charge, relaxed 24 starts, with the guest or its neighbours pushed off each site. r²SCAN relaxed every atom, from each ideal site, shaken and without symmetry. The plane waves faded out smoothly about a cutoff of 510 eV, with Gaussian smearing of 0.01 eV, and energies are taken to zero width. The k-mesh was 2×2×1, shifted off Γ. The DFT code's search for lower electronic states ran on each final structure, and included magnetic ones. HSE06 and PBEsol repeated the main sites as single points on r²SCAN's structures, at 480 and 480 eV. The structures were scaled by 1.000 for PBEsol, which brings the pure host to that functional's own volume. There is no spin–orbit coupling, and no vibration or temperature. Neighbours are listed out to 2.37 Å, or to 1.22 times the nearest one's distance if that is more.", "known_errors": "No segregation energy has been checked against a measurement. Wider or longer cells moved ten guests' energies by 0.003 eV (3%) on average, and at most by 0.019. A search with about three times the starts, and harder shakes, changed one of 32 cases drawn at random by over 0.01 eV: an interstitial H, by 0.08. None of those guests had a lone pair.", "segregation_energy_on_the_site_nearest_the_fault's_middle_eV": {"r2SCAN": 0.112, "HSE06": 0.106, "PBEsol": 0.113}, "agreement": "The methods agree on the sign. They span 0.007, or 6% of their mean size.", "lowest_site_near_the_fault": {"height_ang": -4.87, "segregation_energy_eV": {"r2SCAN": 0.001, "HSE06": -0.005, "PBEsol": 0.006}}, "sites": [{"height_ang": 0.32, "segregation_energy_eV": {"r2SCAN": 0.112, "HSE06": 0.106, "PBEsol": 0.113}, "r2SCAN": {"without_the_guest": {"stacking": "cubic", "neighbours_ang": "3 N at 1.947, 1 N at 1.954", "bader_charge_e": 1.66}, "neighbours_ang": "3 N at 2.045, 1 N at 2.051", "move_off_the_site_ang": 0.01, "bader_charge_e": 2.03, "gap_on_a_mesh_that_misses_the_band_edges_eV": 2.65}}, {"height_ang": -2.28, "segregation_energy_eV": {"r2SCAN": 0.016, "HSE06": 0.007, "PBEsol": 0.021}, "r2SCAN": {"without_the_guest": {"stacking": "cubic", "neighbours_ang": "3 N at 1.946, 1 N at 1.954", "bader_charge_e": 1.66}, "neighbours_ang": "3 N at 2.043, 1 N at 2.054", "move_off_the_site_ang": 0.01, "bader_charge_e": 2.05, "gap_on_a_mesh_that_misses_the_band_edges_eV": 2.72}}, {"height_ang": 2.92, "segregation_energy_eV": {"r2SCAN": 0.195}, "r2SCAN": {"without_the_guest": {"stacking": "hexagonal", "neighbours_ang": "3 N at 1.947, 1 N at 1.952", "bader_charge_e": 1.66}, "neighbours_ang": "4 N at 2.046", "move_off_the_site_ang": 0.01, "bader_charge_e": 2.03, "gap_on_a_mesh_that_misses_the_band_edges_eV": 2.64}}, {"height_ang": -4.87, "segregation_energy_eV": {"r2SCAN": 0.001, "HSE06": -0.005, "PBEsol": 0.006}, "r2SCAN": {"without_the_guest": {"stacking": "hexagonal", "neighbours_ang": "3 N at 1.947, 1 N at 1.952", "bader_charge_e": 1.67}, "neighbours_ang": "3 N at 2.043, 1 N at 2.052", "move_off_the_site_ang": 0.01, "bader_charge_e": 2.05, "gap_on_a_mesh_that_misses_the_band_edges_eV": 2.79}}, {"height_ang": 10.69, "segregation_energy_eV": {"r2SCAN": 0.191}, "r2SCAN": {"without_the_guest": {"stacking": "hexagonal", "neighbours_ang": "3 N at 1.946, 1 N at 1.952", "bader_charge_e": 1.67}, "neighbours_ang": "3 N at 2.043, 1 N at 2.051", "move_off_the_site_ang": 0.02, "bader_charge_e": 2.05, "gap_on_a_mesh_that_misses_the_band_edges_eV": 2.73}}, {"height_ang": -12.64, "role": "the reference", "stands_at_eV": 0.0, "r2SCAN": {"without_the_guest": {"stacking": "hexagonal", "neighbours_ang": "3 N at 1.946, 1 N at 1.952", "bader_charge_e": 1.67}, "neighbours_ang": "3 N at 2.043, 1 N at 2.051", "move_off_the_site_ang": 0.02, "bader_charge_e": 2.05, "gap_on_a_mesh_that_misses_the_band_edges_eV": 2.78}}], "clean_fault_r2SCAN": {"energy_mJ_per_m2": 52.3, "expansion_along_the_normal_ang": 0.009, "volume_for_each_site_ang3": 11.38}, "perfect_crystal_r2SCAN": {"space_group": "P6_3mc (186)", "unstrained_cell_to_which_the_indices_refer": {"a_ang": 3.184, "b_ang": 3.184, "c_ang": 5.184, "alpha": 90.0, "beta": 90.0, "gamma": 120.0}, "bulk_modulus_at_fixed_shape_and_sites_GPa": 197, "unstrained_gap_eV": 2.37}, "structures_r2SCAN": {"about": "The atoms are those nearest the guest, in Å from it, with z along the fault's normal.", "cell_ang": [[9.551, -5.514, 0.0], [0.0, 11.029, 0.0], [-1.592, -0.919, 25.93]], "at_a_height_of_0.32_ang": ["Sn 0.000 0.000 0.000", "N -1.672 -0.965 -0.674", "N 0.000 1.931 -0.674", "N 1.672 -0.965 -0.674", "N 0.000 0.000 2.051", "Ga 1.625 2.799 0.010", "Ga 3.237 0.007 0.010", "Ga -1.612 -2.807 0.010", "Ga 1.612 -2.807 0.010", "Ga -3.237 0.007 0.010", "Ga -1.625 2.799 0.010", "Ga -1.613 -0.931 -2.655", "Ga 0.000 1.863 -2.655", "Ga 1.613 -0.931 -2.655", "Ga 1.627 0.939 2.647", "Ga 0.000 -1.878 2.647", "Ga -1.627 0.939 2.647"], "at_the_reference": ["Sn 0.000 0.000 0.000", "N -1.673 -0.966 -0.665", "N 1.673 -0.966 -0.665", "N 0.000 1.932 -0.665", "N 0.000 0.000 2.051", "N 0.000 0.000 -3.198", "Ga -1.617 -0.934 -2.640", "Ga 1.617 -0.934 -2.640", "Ga 0.000 1.868 -2.640", "Ga 1.622 2.800 0.018", "Ga 3.236 0.005 0.018", "Ga -1.614 -2.805 0.018", "Ga 1.614 -2.805 0.018", "Ga -3.236 0.005 0.018", "Ga -1.623 2.800 0.018", "Ga -1.626 -0.939 2.650", "Ga 1.626 -0.939 2.650", "Ga 0.000 1.877 2.650"]}, "run_times": ["r²SCAN relaxation of the perfect crystal, in the DFT code (4 atoms): 12 s on 8 vCPUs (AMD EPYC).", "r²SCAN relaxation of a fault, with single points of it and of the perfect crystal, in the DFT code, 2 runs (20 to 40 atoms): 42 to 134 s each on 16 vCPUs (AMD EPYC).", "a search of a guest's sites and forms on the learned potential PET-MAD (240 atoms): 135 s on 16 vCPUs (AMD EPYC).", "r²SCAN runs of the wide cell without a guest, in the DFT code, 2 runs (240 atoms): 34 to 125 s each on 16 vCPUs (AMD EPYC).", "r²SCAN relaxation and single point of a guest at one site, in the DFT code, 6 runs (240 atoms): 438 to 578 s each on 16 vCPUs (AMD EPYC).", "HSE06 single points on r²SCAN's structures, in the DFT code (240 atoms): 91 s on one H200.", "PBEsol search for the perfect crystal's volume, in the DFT code (4 atoms): 4 s on 8 vCPUs (AMD EPYC).", "PBEsol single points on r²SCAN's structures, in the DFT code, 4 runs (240 atoms): 181 to 253 s each on 16 vCPUs (AMD EPYC)."]}